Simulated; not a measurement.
{"material": "Pnma NaMgF₃(001) on Pnma LaGaO₃(001)", "family": "junctions of semiconductors and insulators", "design": {"substrate": "LaGaO3", "film": "NaMgF3", "fit": 1}, "method": "One abrupt interface between two stoichiometric slabs in vacuum, at 0 K, with the film strained to the substrate. Indices are on the axes of each space group's standard setting. Each crystal was relaxed beforehand in r²SCAN+rVV10 in VASP. The learned potential PET-MAD ranked its faces and endings, and with D3 chose the arrangement, and but for magnetic metals and some other magnets set the film's thinning and inner displacements and each slab's far face, which DFT holds as they are. r²SCAN+rVV10 in our DFT code (PAW, 480 eV, dipole correction) relaxed up to 6 Å on each side of the interface, and the same atoms of each slab alone, for up to three pairs of endings. The values are those of the pair with the highest work of separation less the cost of its two cuts, which is the potential's less what the bare slabs gain in DFT. Band edges are those of the unstrained bulk crystals in HSE06, plus any spin–orbit shift from r²SCAN in VASP, lined up by the atoms' potentials in each slab's middle, and followed to the interface along any field there.", "check_against_measurements": {"summary": "The valence offsets were compared with published measurements on 103 pairs, whatever face was measured, and the conduction offsets on 40, many of them derived from measured gaps. They were 0.91 and 0.93 eV off (root mean square). Half of the valence offsets were within 0.38 eV, but 19 missed by over 1 eV, and the worst by 3.9 eV. Sorted afterwards, those with a face that is said to be made neutral by a partly filled plane, or with a warning of a field, did no better than predicting no change, and those with a gap of over 6 eV were about 1.2 eV off. The work and the dipole are unchecked. About a fifth of the library was added after this comparison: most of its magnets, ordered alloys and semimetals, every crystal of over 24 atoms, and those with Pr, Nd or a noble gas.", "properties": {"valence offset": {"bar": "missed, with a mean error in a change of 0.92 eV, against a bar of 0.35 and 1.76 for predicting no change", "least_change_taken_as_resolved": "0.95 eV"}, "conduction offset": {"bar": "missed, with a mean error in a change of 0.70 eV, against a bar of 0.35 and 1.42 for predicting no change", "least_change_taken_as_resolved": "0.95 eV"}}}, "warnings": ["Nothing tests how far the two crystals would react in time, or whether this interface could be grown. Other faces, endings or oxygen contents can give very different values."], "caution": "Some of these results are doubtful; see the notes after them.", "substrate": {"formula": "LaGaO3", "space_group": "Pnma", "lattice_lengths_A": [5.491, 7.771, 5.51], "face": "(001)", "cells_in_the_ending": 1, "outer_planes_before_relaxing": "O₂, O at 0.9 Å, La₂Ga₂ at 1.2 Å, O at 1.6 Å (the cut goes through a plane of O₄, and leaves it partly filled, with O₂)", "on_the_relaxed_bare_face": "each element's outermost atom lies at a depth of 0.0 Å for O, 0.9 Å for La and 1.0 Å for Ga", "hse06_gap_eV": 5.5, "r2scan_rvv10_gap_without_spin_orbit_coupling_eV": 4.46, "spin_orbit_coupling_included": true, "bare_ionisation_energy_eV": 7.48, "bare_electron_affinity_eV": 1.97}, "film": {"formula": "NaMgF3", "space_group": "Pnma", "lattice_lengths_A": [5.442, 7.553, 5.269], "face": "(001)", "cells_in_the_ending": 1, "outer_planes_before_relaxing": "F₂, F at 0.5 Å, Na₂Mg₂ at 1.0 Å, F at 1.6 Å", "on_the_relaxed_bare_face": "each element's outermost atom lies at a depth of 0.0 Å for F, 0.6 Å for Na and 1.0 Å for Mg", "note": "The lattice lengths are the unstrained crystal's, and the bare levels the strained film's.", "hse06_gap_eV": 9.61, "r2scan_rvv10_gap_without_spin_orbit_coupling_eV": 8.16, "spin_orbit_coupling_included": false, "bare_ionisation_energy_eV": 10.18, "bare_electron_affinity_eV": 0.57}, "fit": "1 cell of NaMgF₃(001) on 1 of LaGaO₃(001), with [100] along [100], in 42.7 Å² and 140 atoms; the film is strained by +2.9% and +0.9% in the plane and −1.4% along its normal", "values": {"valence_offset_eV": -3.0, "conduction_offset_eV": 1.1, "work_of_separation_J_per_m2": 2.08, "shortest_distance_across_A": 1.99, "interface_dipole_eV": -0.3, "alignment": "straddling (type I), with the lower conduction edge in LaGaO₃ and the higher valence edge in LaGaO₃"}, "standard_errors": {}, "definitions": {"valence_offset_eV": "The film's valence edge less the substrate's.", "conduction_offset_eV": "The film's conduction edge less the substrate's.", "work_of_separation_J_per_m2": "The energy to part the interface into two relaxed slabs, with the film still strained.", "shortest_distance_across_A": "The shortest distance between an atom of the substrate and one of the film.", "interface_dipole_eV": "How far joining raises the film's levels against the substrate's, from where a common vacuum level puts them."}, "search": ["the learned potential PET-MAD, with D3's dispersion, relaxed 32 placings of 2 pairs of endings, and has a work of separation of 2.19 J/m² for this one", "LaGaO₃ ends, before relaxing and in one cell of its face, in O₂, O at 0.9 Å, La₂Ga₂ at 1.2 Å, O at 1.6 Å (the cut goes through a plane of O₄, and leaves it partly filled, with O₂)", "NaMgF₃ ends, before relaxing and in one cell of its face, in F₂, F at 0.5 Å, Na₂Mg₂ at 1.0 Å, F at 1.6 Å"], "other_endings": ["in the same DFT with LaGaO₃ ending in O₂, O at 1.1 Å, La₂Ga₂ at 1.5 Å, O at 1.9 Å (the cut goes through a plane of O₄, and leaves it partly filled, with O₂), which ranks 0.11 J/m² behind: valence offset −3.12 eV, conduction offset +0.99 eV, dipole −0.56 eV and work of separation 1.97 J/m², with a bare ionisation energy of 7.63 eV for LaGaO₃ and Mg–O nearest across (its joined cell's furthest atom, of F, moved 2.44 Å; less sure, for a rearranged joined cell)"], "bonding": "shortest distance across 1.99 Å (Mg–O, the film's atom first); contacts within 1.17 times their covalent radii and 0.7 Å of both atoms' shortest: Mg–O 4.7 per nm² at 1.99 Å, Na–O 2.3 per nm² at 2.35 Å, F–La 7.0 per nm² at 2.48–2.69 Å", "structure": {"cell_A": [[5.491, 0.0, 0.0], [0.0, 7.771, 0.0], [0.0, 0.0, 50.4]], "symbols": "O O O La Ga Ga La O O O O O O La Ga Ga La O O O O O O La Ga Ga La O O O O O O La Ga Ga La O O O O O O La Ga Ga La O O O O O O La Ga Ga La O O O O O O La Ga Ga La O O O F F F Na Mg Mg Na F F F F F F Na Mg Mg Na F F F F F F Na Mg Mg Na F F F F F F Na Mg Mg Na F F F F F F Na Mg Mg Na F F F F F F Na Mg Mg Na F F F F F F Na Mg Mg Na F F F", "substrate_atoms": 70, "positions_from_the_learned_potential_A": [[4.54, 3.84, 6.79], [4.55, 0.04, 6.79], [2.49, 5.83, 7.39], [0.05, 1.95, 7.71], [2.94, 7.71, 7.79], [2.94, 3.96, 7.79], [5.48, 5.83, 7.71], [2.63, 1.94, 7.85], [1.28, 4.03, 8.94], [1.28, 7.63, 8.95], [3.95, 4.17, 9.39], [3.95, 7.48, 9.39], [5.37, 1.94, 10.12], [2.6, 5.83, 10.49], [0.01, 0.01, 10.5], [0.01, 3.87, 10.51], [2.82, 1.94, 10.47], [0.13, 5.83, 10.85], [1.51, 3.58, 11.74], [1.51, 0.3, 11.74], [4.26, 3.6, 12.03], [4.26, 0.29, 12.03], [2.8, 5.83, 12.88], [0.12, 1.94, 13.24], [2.75, 0.0, 13.26], [2.75, 3.89, 13.26], [5.37, 5.83, 13.29], [2.7, 1.94, 13.65], [1.23, 4.17, 14.5], [1.23, 7.48, 14.5], [3.97, 4.17, 14.79], [3.97, 7.48, 14.79], [5.44, 1.94, 15.64], [2.62, 5.83, 15.99], [0.0, 0.0, 16.02], [0.0, 3.89, 16.02], [2.87, 1.94, 16.05], [0.05, 5.83, 16.4], [1.52, 3.6, 17.25], [1.52, 0.29, 17.25], [4.26, 3.6, 17.54], [4.26, 0.29, 17.54], [2.8, 5.83, 18.39], [0.12, 1.94, 18.75], [2.75, 0.0, 18.77], [2.75, 3.89, 18.77], [5.37, 5.83, 18.8], [2.7, 1.94, 19.16], [1.22, 4.15, 19.98], [1.22, 7.5, 19.98], [3.97, 4.16, 20.29], [3.97, 7.49, 20.29], [5.4, 1.94, 21.2], [2.63, 5.83, 21.52], [5.49, 7.76, 21.51], [5.49, 3.89, 21.51], [2.89, 1.94, 21.57], [0.08, 5.83, 21.85], [1.54, 3.61, 22.68], [1.54, 0.27, 22.68], [4.27, 3.69, 23.09], [4.27, 0.2, 23.09], [2.79, 5.83, 23.95], [0.14, 1.94, 24.19], [2.66, 0.02, 24.27], [2.66, 3.87, 24.27], [5.4, 5.83, 24.26], [2.82, 1.94, 24.59], [1.1, 4.05, 25.34], [1.1, 7.61, 25.34], [1.77, 0.09, 43.61], [1.77, 3.8, 43.61], [5.36, 5.83, 43.16], [2.83, 1.95, 42.86], [0.15, 3.94, 42.65], [0.15, 7.72, 42.65], [2.76, 5.83, 43.04], [5.28, 1.95, 42.64], [3.89, 7.53, 41.75], [3.89, 4.14, 41.75], [1.07, 7.47, 40.99], [1.07, 4.2, 40.99], [2.61, 1.94, 40.57], [5.25, 5.83, 40.12], [2.8, 3.88, 40.11], [2.8, 0.01, 40.11], [0.34, 1.94, 40.0], [2.98, 5.83, 39.67], [4.44, 0.38, 39.06], [4.44, 3.51, 39.06], [1.71, 0.39, 38.49], [1.71, 3.5, 38.49], [0.25, 5.83, 37.95], [3.12, 1.94, 37.55], [0.08, 3.89, 37.47], [0.08, 0.0, 37.47], [2.52, 5.83, 37.38], [5.4, 1.94, 36.99], [3.93, 7.39, 36.44], [3.93, 4.27, 36.45], [1.19, 7.39, 35.89], [1.19, 4.27, 35.89], [2.65, 1.94, 35.35], [5.27, 5.83, 34.96], [2.82, 3.89, 34.87], [2.82, 0.0, 34.87], [0.38, 1.94, 34.78], [2.99, 5.83, 34.39], [4.46, 0.39, 33.85], [4.46, 3.5, 33.85], [1.71, 0.39, 33.3], [1.71, 3.5, 33.3], [0.25, 5.83, 32.75], [3.12, 1.94, 32.36], [0.08, 3.89, 32.27], [0.08, 0.0, 32.27], [2.52, 5.83, 32.19], [5.4, 1.94, 31.79], [3.94, 7.38, 31.22], [3.94, 4.29, 31.22], [1.18, 7.4, 30.67], [1.18, 4.26, 30.67], [2.69, 1.94, 30.13], [5.25, 5.83, 29.74], [2.83, 3.89, 29.66], [2.83, 0.0, 29.66], [0.36, 1.93, 29.59], [2.96, 5.83, 29.14], [4.46, 0.32, 28.61], [4.47, 3.57, 28.61], [1.72, 0.41, 28.08], [1.73, 3.49, 28.08], [0.23, 5.83, 27.43], [2.97, 1.94, 26.96], [0.12, 3.88, 27.06], [0.11, 0.0, 27.06], [2.55, 5.82, 26.9], [5.28, 1.94, 26.64], [3.96, 7.39, 25.9], [3.96, 4.27, 25.9]], "relaxed_positions_A": [[4.54, 3.84, 6.79], [4.55, 0.04, 6.79], [2.49, 5.83, 7.39], [0.05, 1.95, 7.71], [2.94, 7.71, 7.79], [2.94, 3.96, 7.79], [5.48, 5.83, 7.71], [2.63, 1.94, 7.85], [1.28, 4.03, 8.94], [1.28, 7.63, 8.95], [3.95, 4.17, 9.39], [3.95, 7.48, 9.39], [5.37, 1.94, 10.12], [2.6, 5.83, 10.49], [0.01, 0.01, 10.5], [0.01, 3.87, 10.51], [2.82, 1.94, 10.47], [0.13, 5.83, 10.85], [1.51, 3.58, 11.74], [1.51, 0.3, 11.74], [4.26, 3.6, 12.03], [4.26, 0.29, 12.03], [2.8, 5.83, 12.88], [0.12, 1.94, 13.24], [2.75, 0.0, 13.26], [2.75, 3.89, 13.26], [5.37, 5.83, 13.29], [2.7, 1.94, 13.65], [1.23, 4.17, 14.5], [1.23, 7.48, 14.5], [3.97, 4.17, 14.79], [3.97, 7.48, 14.79], [5.44, 1.94, 15.64], [2.62, 5.83, 15.99], [0.0, 0.0, 16.02], [0.0, 3.89, 16.02], [2.87, 1.94, 16.05], [0.05, 5.83, 16.4], [1.52, 3.6, 17.25], [1.52, 0.29, 17.25], [4.26, 3.6, 17.54], [4.26, 0.29, 17.54], [2.8, 5.83, 18.39], [0.12, 1.94, 18.75], [2.75, 0.0, 18.77], [2.75, 3.89, 18.77], [5.37, 5.83, 18.8], [2.7, 1.94, 19.16], [1.22, 4.15, 19.98], [1.22, 7.5, 19.98], [3.97, 4.17, 20.3], [3.97, 7.49, 20.3], [5.4, 1.94, 21.2], [2.64, 5.83, 21.52], [5.49, 7.76, 21.52], [5.49, 3.89, 21.52], [2.89, 1.94, 21.56], [0.07, 5.83, 21.87], [1.54, 3.61, 22.69], [1.54, 0.28, 22.69], [4.27, 3.68, 23.1], [4.27, 0.2, 23.1], [2.8, 5.83, 23.95], [0.14, 1.94, 24.2], [2.67, 0.02, 24.28], [2.67, 3.87, 24.28], [5.4, 5.83, 24.27], [2.82, 1.94, 24.6], [1.11, 4.05, 25.35], [1.11, 7.6, 25.35], [1.77, 0.09, 43.63], [1.77, 3.8, 43.63], [5.35, 5.83, 43.17], [2.83, 1.95, 42.87], [0.15, 3.94, 42.66], [0.15, 7.72, 42.66], [2.75, 5.83, 43.06], [5.28, 1.95, 42.65], [3.88, 7.53, 41.77], [3.88, 4.14, 41.77], [1.07, 7.47, 41.01], [1.07, 4.2, 41.01], [2.6, 1.94, 40.59], [5.24, 5.83, 40.14], [2.8, 3.88, 40.12], [2.8, 0.01, 40.12], [0.34, 1.94, 40.02], [2.98, 5.83, 39.68], [4.43, 0.38, 39.07], [4.43, 3.51, 39.07], [1.71, 0.39, 38.51], [1.71, 3.5, 38.51], [0.24, 5.83, 37.96], [3.12, 1.94, 37.57], [0.07, 3.89, 37.48], [0.07, 0.0, 37.48], [2.52, 5.83, 37.4], [5.4, 1.94, 37.0], [3.93, 7.39, 36.46], [3.93, 4.27, 36.46], [1.18, 7.39, 35.91], [1.18, 4.27, 35.91], [2.65, 1.94, 35.36], [5.26, 5.83, 34.97], [2.82, 3.89, 34.88], [2.82, 0.0, 34.88], [0.38, 1.94, 34.8], [2.99, 5.83, 34.41], [4.45, 0.39, 33.86], [4.46, 3.5, 33.86], [1.71, 0.39, 33.31], [1.71, 3.5, 33.31], [0.24, 5.83, 32.76], [3.12, 1.94, 32.37], [0.07, 3.89, 32.29], [0.07, 0.0, 32.29], [2.52, 5.83, 32.2], [5.4, 1.94, 31.81], [3.93, 7.38, 31.25], [3.93, 4.28, 31.25], [1.18, 7.39, 30.7], [1.18, 4.27, 30.7], [2.68, 1.94, 30.16], [5.26, 5.83, 29.74], [2.82, 3.89, 29.67], [2.82, 0.0, 29.67], [0.36, 1.94, 29.58], [2.96, 5.83, 29.15], [4.47, 0.31, 28.64], [4.48, 3.57, 28.64], [1.71, 0.42, 28.11], [1.71, 3.47, 28.1], [0.23, 5.83, 27.45], [2.96, 1.94, 26.95], [0.11, 3.88, 27.07], [0.11, 0.0, 27.07], [2.53, 5.82, 26.87], [5.27, 1.94, 26.66], [3.96, 7.39, 25.91], [3.96, 4.26, 25.91]], "largest_force_eV_per_A": 0.029}, "notes_on_the_results": {"warnings": ["LaGaO₃'s bare levels, and so the dipole, are those of its partly filled plane, and may be far from a real surface's. So may the line-up, where the crystals hardly bond."]}, "run_times": ["structure search with the learned potential PET-MAD and D3 (140 atoms): 463 s on 16 vCPUs (AMD EPYC).", "r²SCAN+rVV10 potentials and edges of a bulk crystal in our DFT code, 2 runs (20 atoms): 5 to 6 s each on 16 vCPUs (AMD EPYC).", "HSE06 band edges of a bulk crystal in our DFT code (20 atoms): 12 s on 60 vCPUs (AMD EPYC).", "HSE06 band edges of a bulk crystal in our DFT code (20 atoms): 13 s on 16 vCPUs (AMD EPYC).", "r²SCAN+rVV10 relaxation of a slab in our DFT code, 5 runs (70 to 140 atoms): 53 to 356 s each on 16 vCPUs (AMD EPYC, Intel Xeon).", "r²SCAN+rVV10 single point of a slab in our DFT code, 5 runs (70 to 140 atoms): 30 to 132 s each on 16 vCPUs (AMD EPYC)."]}